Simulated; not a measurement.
{"material": "amorphous Si₆₁Al₂₂Y₁₇ oxide", "family": "silicate, aluminate and oxynitride glasses", "design": {"Al": 22, "Mg": 0, "Sr": 0, "La": 0, "Y": 17, "Sc": 0, "Ta": 0, "Ti": 0, "nitrogen": 0}, "nominal_atomic_percent": {"Si": 21.75, "Al": 7.84, "Y": 6.06, "O": 64.35}, "method": "One small cell of this glass, which a learned potential quenched from the melt. r²SCAN in the DFT code relaxed the atoms without spin, in a cell whose volume the potential had set, and HSE06 was run on the result. A gap lies between a cell's highest filled and lowest empty levels at Γ, so tail and defect states count. The formation energy is from the elements' crystals and O₂ and N₂ molecules, with no correction. The quench is many orders of magnitude faster than any real melt's, and the glass has no hydrogen or pores, so a deposited film may be denser or lighter. This composition may crystallise or unmix when it is really melted.", "check_against_measurements": "None of these values has been checked against measurements.", "atoms_in_the_cell": {"Al": 7, "O": 52, "Si": 17, "Y": 5}, "shows_crystalline_order": false, "formation_energy_ev_per_atom": -3.112, "r2scan_gap_ev": 4.885, "hse06_gap_ev": 5.974, "relaxation": {"converged": true, "steps": 8, "energy_change_ev": -0.092, "largest_force_left_ev_per_angstrom": 0.024}, "structure_from_the_learned_potential": {"cubic_cell_side_angstrom": 10.407, "positions_angstrom": {"Al": [[0.023, 3.347, 7.278], [10.111, 5.681, 1.933], [5.269, 3.529, 4.233], [9.38, 9.262, 10.28], [9.763, 1.519, 9.917], [5.515, 3.123, 1.036], [9.934, 7.957, 8.002]], "O": [[2.768, 0.609, 9.375], [0.351, 0.014, 10.266], [1.197, 6.329, 1.18], [4.019, 2.279, 4.19], [4.876, 4.452, 5.648], [2.257, 8.625, 0.251], [0.755, 2.655, 5.868], [8.475, 8.481, 1.123], [7.459, 10.262, 6.076], [10.244, 2.526, 0.787], [6.534, 5.643, 7.249], [2.847, 8.195, 5.228], [8.763, 3.027, 2.961], [8.852, 9.207, 8.575], [6.43, 4.351, 0.278], [6.183, 7.314, 2.063], [1.02, 8.33, 7.247], [8.807, 5.3, 0.949], [2.386, 6.119, 6.701], [8.74, 8.647, 4.53], [0.532, 8.738, 3.078], [3.546, 7.076, 2.472], [1.284, 4.19, 8.148], [9.382, 6.516, 3.201], [7.014, 6.868, 10.038], [4.937, 5.063, 3.144], [7.798, 0.629, 3.534], [8.345, 4.893, 8.95], [3.969, 4.567, 8.116], [3.985, 1.323, 6.699], [2.444, 0.322, 1.622], [3.843, 3.531, 0.772], [0.036, 7.679, 9.696], [9.797, 0.562, 5.28], [6.908, 2.719, 4.943], [5.262, 7.512, 4.448], [0.669, 4.269, 2.502], [6.466, 0.415, 8.463], [0.584, 1.776, 3.28], [6.216, 9.315, 0.195], [8.739, 6.91, 7.251], [6.006, 3.132, 7.748], [8.293, 0.588, 10.399], [6.157, 2.745, 2.647], [0.513, 7.066, 5.085], [4.961, 8.531, 6.872], [8.94, 4.198, 6.662], [4.404, 10.033, 4.606], [2.401, 6.307, 9.329], [5.727, 1.588, 0.169], [2.101, 0.552, 4.879], [9.583, 2.112, 8.278]], "Si": [[6.979, 7.992, 0.842], [10.265, 2.85, 2.341], [8.442, 10.192, 4.795], [8.159, 5.394, 7.443], [1.497, 7.248, 10.289], [7.471, 2.235, 3.484], [4.455, 8.565, 5.385], [2.467, 5.26, 8.066], [3.676, 1.061, 5.165], [5.032, 6.712, 3.046], [6.691, 0.395, 10.073], [7.618, 5.325, 10.33], [1.683, 7.44, 6.1], [0.716, 1.431, 4.854], [5.345, 4.493, 7.152], [2.018, 10.292, 0.155], [9.991, 7.777, 3.927]], "Y": [[2.553, 9.145, 2.978], [2.835, 4.882, 1.981], [6.919, 8.698, 7.602], [7.6, 1.894, 7.027], [4.212, 1.99, 8.71]]}}, "structure_relaxed_by_dft": {"cubic_cell_side_angstrom": 10.407, "positions_angstrom": {"Al": [[0.031, 3.375, 7.296], [10.117, 5.692, 1.932], [5.284, 3.521, 4.235], [9.378, 9.26, 10.277], [9.753, 1.539, 9.936], [5.491, 3.103, 1.046], [9.926, 7.945, 8.018]], "O": [[2.743, 0.575, 9.323], [0.339, 0.023, 10.261], [1.22, 6.319, 1.184], [3.987, 2.31, 4.142], [4.851, 4.403, 5.666], [2.229, 8.633, 0.293], [0.783, 2.685, 5.891], [8.487, 8.507, 1.145], [7.452, 10.277, 6.069], [10.255, 2.537, 0.806], [6.527, 5.631, 7.227], [2.821, 8.207, 5.208], [8.737, 3.021, 2.948], [8.83, 9.189, 8.58], [6.452, 4.299, 0.289], [6.199, 7.339, 2.089], [1.002, 8.291, 7.241], [8.834, 5.235, 0.957], [2.408, 6.107, 6.667], [8.799, 8.656, 4.601], [0.551, 8.774, 3.093], [3.572, 7.06, 2.483], [1.285, 4.232, 8.159], [9.358, 6.589, 3.144], [7.056, 6.832, 10.085], [4.982, 5.07, 3.168], [7.808, 0.61, 3.536], [8.344, 4.871, 8.95], [3.98, 4.586, 8.126], [4.035, 1.298, 6.617], [2.459, 0.368, 1.58], [3.828, 3.556, 0.871], [0.026, 7.682, 9.719], [9.766, 0.635, 5.314], [6.906, 2.701, 4.943], [5.255, 7.517, 4.472], [0.638, 4.284, 2.553], [6.428, 0.424, 8.456], [0.574, 1.8, 3.306], [6.246, 9.279, 0.133], [8.728, 6.897, 7.267], [6.018, 3.129, 7.762], [8.274, 0.608, 10.398], [6.148, 2.706, 2.653], [0.522, 7.022, 5.056], [4.935, 8.595, 6.85], [8.918, 4.179, 6.66], [4.375, 10.031, 4.533], [2.392, 6.358, 9.288], [5.687, 1.551, 0.17], [2.08, 0.569, 4.888], [9.588, 2.137, 8.297]], "Si": [[7.006, 7.979, 0.85], [10.248, 2.868, 2.361], [8.46, 10.203, 4.802], [8.146, 5.382, 7.446], [1.494, 7.246, 10.293], [7.463, 2.211, 3.486], [4.42, 8.588, 5.369], [2.487, 5.286, 8.057], [3.659, 1.063, 5.096], [5.052, 6.715, 3.066], [6.684, 0.389, 10.072], [7.638, 5.28, 10.346], [1.681, 7.425, 6.081], [0.71, 1.464, 4.877], [5.339, 4.477, 7.155], [2.008, 10.299, 0.135], [10.014, 7.785, 3.926]], "Y": [[2.572, 9.152, 2.907], [2.838, 4.864, 2.088], [6.905, 8.717, 7.566], [7.633, 1.929, 7.016], [4.274, 1.833, 8.622]]}}, "run_times": ["a learned potential's quench at 7 K/ps in LAMMPS, 4 melts to a run, 4 runs (401 atoms): 3,207 to 3,321 s each on 4 vCPUs (AMD EPYC).", "a learned potential's quench of 6 small cells in LAMMPS (81 atoms): 237 s on 4 vCPUs (AMD EPYC).", "r²SCAN relaxation, 6 runs (79 to 81 atoms): 31 to 69 s each on 16 vCPUs (AMD EPYC, Intel Xeon).", "r²SCAN single point, 6 runs (79 to 81 atoms): 6 to 28 s each on 16 vCPUs (AMD EPYC, Intel Xeon).", "HSE06 single point, 6 runs (79 to 81 atoms): 25 to 60 s each on 16 vCPUs (AMD EPYC, Intel Xeon)."]}